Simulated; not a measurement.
{"series": "Adsorption of the hydrides of Si, P, S and Cl on graphite(0001)", "what_changes": "the element", "about": "These values are gathered from the members' own records, and the series may have further members that aren't given here. A pair of members is compared in the methods that have both. The methods disagree on it if two put it in opposite orders, each by more than any stated margin, and it's otherwise too close to tell if one is within that margin. Signs are counted likewise. A percentage is null where the mean size is within the margin. Agreement between methods doesn't show that they're right.", "quantities": [{"quantity": "adsorption energy, in eV", "methods_and_checks": ["Plane-wave PAW DFT, with one adsorbate in a periodic slab's cell. A learned potential proposed the poses, r²SCAN+rVV10 relaxed the best, and the other functionals took its lowest structure, which they relaxed again on metals and left as it was elsewhere, so another form may be lower in them. Each value is for the lowest structure found in which the adsorbate stays whole, counted from the clean slab and the free adsorbate, and is negative for binding. A member that reacted in every start, or in effect in its lowest structure, is missing. Reactions weren't searched for and no barrier was calculated, so a member with no remark on a lower product may be only metastable too. Members can also differ in their cell, as each one's coverage shows, and unlike surfaces in their slab's thickness and in how fully they're ended."], "members": [{"member": "SiH4", "note": "0.8 per nm²; no bond to the surface; its class is unchecked against measurements", "r²SCAN+rVV10": -0.23, "rev-vdW-DF2": -0.23, "RPBE-D3": -0.22}, {"member": "PH3", "note": "0.8 per nm²; no bond to the surface; its class is unchecked against measurements", "r²SCAN+rVV10": -0.2, "rev-vdW-DF2": -0.2, "RPBE-D3": -0.2}, {"member": "H2S", "note": "0.8 per nm²; no bond to the surface; its class is unchecked against measurements", "r²SCAN+rVV10": -0.19, "rev-vdW-DF2": -0.18, "RPBE-D3": -0.19}, {"member": "HCl", "note": "0.8 per nm²; no bond to the surface; its class is unchecked against measurements", "r²SCAN+rVV10": -0.18, "rev-vdW-DF2": -0.16, "RPBE-D3": -0.19}], "agreement": {"margin": 0.05, "all methods": {"on_each_member's_sign": {"agree": 4, "disagree": 0}, "on_each_pair's_order": {"agree": 0, "disagree": 0, "too_close_to_tell": 6}}, "rev-vdW-DF2 against r²SCAN+rVV10": {"on_each_member's_sign": {"agree": 4, "disagree": 0}, "on_each_pair's_order": {"agree": 0, "disagree": 0, "too_close_to_tell": 6}, "mean_difference": 0.0075, "mean_absolute_difference_as_percent_of_the_mean_size": 3.8, "mean_absolute_difference_in_changes_between_members_as_percent_of_their_mean_size": null}, "RPBE-D3 against r²SCAN+rVV10": {"on_each_member's_sign": {"agree": 4, "disagree": 0}, "on_each_pair's_order": {"agree": 0, "disagree": 0, "too_close_to_tell": 6}, "mean_difference": 0.0, "mean_absolute_difference_as_percent_of_the_mean_size": 2.5, "mean_absolute_difference_in_changes_between_members_as_percent_of_their_mean_size": null}}}]}